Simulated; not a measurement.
{"title": "Electromigration barriers: the Ca interstitial in Al4Ca", "crystal": {"formula": "Al4Ca", "structure": "space group I4/mmm", "space group": "I4/mmm (139)", "r²SCAN conventional cell's edges in Å, and its angles": [4.333, 4.333, 11.192, 90.0, 90.0, 90.0]}, "method": "Plane-wave PAW DFT in our DFT code, in a periodic cell of 125 sites, at the perfect crystal's lattice at 0 K, with no spin–orbit coupling or zero-point energy. The learned potential PET-MAD proposed the starting structures, and gives none of the values. Structures and vibrations are r²SCAN's, without spin, with 0.25 eV of Gaussian smearing and k-points about 0.21 Å⁻¹ apart. Energies are single points on an interpolated mesh that is three times as fine, extrapolated from 0.15 eV of smearing to none, each with a search for lower electronic and magnetic states at 0.29 Å⁻¹. PBEsol and RPBE take those structures, scaled to their own volumes of the crystal. The smooth cutoff's middle is 360 eV in r²SCAN and 360 eV in the others. Each energy is corrected to zero pressure, by r²SCAN's stress and bulk modulus. The vibrations of the saddle of hop 3 and the saddle of hop 4 were run separately, in 23 minutes on an H100, and aren't among its listed runs.", "lab_check": "This method missed its lab check. The main method differed from the measured values of 12 energies of vacancies' formation and migration by 12% on average; 5 elements' activation energies of self-diffusion by 3% on average; 5 elements' diffusion coefficients at high temperatures by a factor of 6.9 on average (all too low); 7 tracers' activation energies in compounds by 27% on average (5 too high); and 4 tracers' diffusion coefficients in compounds by a factor of 110 on average (all too low). Those are in Al, Co, Cu, Mo, MoSi2, Ni2Si, Ni3Al, NiAl, TiAl and W, and we found no firm value for Ru, Rh or Ir. Only the compounds' tracers were outside our limits. Compounds were taken as exactly stoichiometric, though a slight excess of one element can move their energies by more than these misses.", "our_tests": "In r²SCAN, in five or six crystals of high symmetry, cells of over twice the size moved 24 single defects' formation energies by 2% on average (0.13 eV at most), and 10 vacancies' barriers by 2% (0.08 eV). One of those cells' 9 searches for an interstitial missed its lowest form, by 0.2 eV. Denser k-points moved such energies by under 1% on average, and prefactors by up to threefold. A second search, on another potential, repeated 20 of 20 defects' barriers, and VASP's single points differed on 13 by under 1% on average (0.04 eV at most). A search can still miss a lower form or route. ", "about": "As this defect travels it carries 1 Ca atom with it. A migration barrier is the highest saddle of the lowest route found on which the defect advances without end, over the lowest form that has the same atoms, which needn't lie on that route. How much it carries depends on its number too, so the activation energy adds its formation energy, with atoms taken from or given to the bulk. That is an effective energy at 300 °C, with the chemical potentials that the bulk's single defects set at the exact composition. Rates are from classical harmonic transition-state theory, with the forms in equilibrium with each other, and are poor for barriers under about 0.15 eV. All methods use r²SCAN's vibrations of all the free atoms, in which any mode under 1.0 THz counts as that, but for a saddle's unstable one. Diffusion is that of a walk on the listed hops. A hop with no prefactor of its own takes that of r²SCAN's limiting one, and a form with no vibrations of its own takes the entropy of r²SCAN's lowest. The walk's count of parallel paths can be threefold off. The temperatures stand for a working chip, an accelerated test and the hottest step in making its wiring, at zero pressure. The current's force isn't calculated here. Lengths are in Å, volumes in Å³, charges in e and moments in μB. Bader charges are rough, and are left out where the program found their basins unstable.", "search": {"about": "The potential tried the extra atom's hops, alone and in exchange with a neighbour. The defect could have at most two further misplaced atoms or empty sites, within about 5 Å. It sought no saddle over 7 eV. r²SCAN screened the likely hops by single points, and refined the lowest routes by climbing-image elastic bands.", "on the potential": {"forms": 18, "elastic bands": 736}, "in r²SCAN": {"single points": 38, "relaxations": 7, "elastic bands": 10}}, "effective formation energy of its lowest form, eV": {"r²SCAN": 3.88, "PBEsol": 3.64, "RPBE": 3.69, "spread": "0.23 eV, or 6% of their mean size"}, "supercell": [[0.0, 0.0, -11.1918], [10.8328, -10.8328, -5.5959], [-10.8328, -10.8328, 5.5959]], "perfect crystal, in r²SCAN": {"Al": {}, "Ca": {}}, "forms, with energies over each method's lowest": [{"form": 1, "energy, eV": {"r²SCAN": 0.0, "PBEsol": 0.0, "RPBE": 0.0}, "in r²SCAN": {"parts": [{"part": "Ca interstitial", "neighbours": {"Ca": "1 at 2.67", "Al": "4 at 2.86, 1 at 2.97, 4 at 3.06"}}], "dumbbell": "Ca and Ca share Ca's site, 2.67 Å apart along about ⟨001⟩.", "other atoms far off any site, with that distance": [["Ca", 1.33]], "structure": {"elements, in order": "Al100Ca26", "positions": [[-2.1591, -12.9914, -2.7982], [-2.1721, -15.1601, -1.2674], [-2.1731, -15.1603, -9.9247], [0.0005, -15.107, -2.7619], [-0.0006, -15.1071, -8.4301], [0.0005, -17.1869, -6.8461], [-0.0006, -17.1863, -4.3464], [2.1687, -17.3064, -8.3834], [2.1582, -12.9911, -2.7979], [2.1731, -15.1598, -1.2672], [2.172, -15.1604, -9.9245], [4.3341, -15.1665, -2.7979], [4.274, -10.8326, -8.3574], [4.3278, -13.0053, -6.8631], [4.3267, -13.0056, -4.3287], [6.4738, -13.0012, -8.4042], [-6.4738, -8.6643, -2.7875], [-6.3538, -10.8327, -1.2505], [-6.3538, -10.8329, 1.2492], [-4.274, -10.8329, -2.8343], [-4.2745, -10.8325, -8.3578], [-4.327, -13.0052, -6.8633], [-4.3279, -13.0054, -4.3289], [-2.1584, -12.9916, -8.394], [-2.1591, -8.6739, -2.798], [-2.1478, -10.8327, -1.268], [-2.1485, -10.833, -9.9242], [0.0004, -10.8328, -2.7979], [-0.0004, -10.8327, -8.3938], [0.0004, -12.9809, -6.8637], [-0.0005, -12.9808, -4.3282], [2.159, -12.9916, -8.3938], [2.1583, -8.674, -2.7978], [2.1485, -10.8326, -1.2676], [2.1478, -10.8328, -9.9238], [4.2746, -10.833, -2.834], [4.3332, -6.4991, -8.3937], [4.3278, -8.6601, -6.8629], [4.327, -8.6604, -4.3285], [6.4733, -8.6642, -8.4045], [6.4724, -8.6644, -13.9785], [6.3539, -10.8326, -12.441], [6.3539, -10.8328, -9.9413], [8.446, -10.8328, -13.8745], [-2.1688, -17.3056, -2.809], [8.6699, -8.6693, -6.8971], [8.6688, -8.6694, -15.4864], [0.0003, -19.2787, -2.9132], [2.1681, -17.3048, -2.8095], [-8.6684, -8.6686, 4.2935], [-8.6702, -8.67, -4.2957], [-6.4719, -8.6644, 2.7864], [4.3332, -15.1663, -8.3939], [-6.4928, -6.4932, -1.2696], [-6.4934, -6.4931, 1.269], [-4.3332, -6.4992, -2.798], [-4.334, -6.4989, -8.3938], [-4.3268, -8.6599, -6.8631], [-4.328, -8.6602, -4.3286], [-2.1583, -8.6744, -8.3939], [-2.1687, -4.3591, -2.8084], [-2.1721, -6.5051, -1.2673], [-2.1731, -6.5057, -9.9246], [0.0006, -6.5584, -2.7617], [-0.0005, -6.5585, -8.4299], [0.0004, -8.6846, -6.8636], [-0.0005, -8.6846, -4.328], [2.159, -8.6741, -8.3936], [2.168, -4.3598, -2.8088], [2.1731, -6.5053, -1.2671], [2.1721, -6.5055, -9.9244], [4.334, -6.4993, -2.7979], [-6.4734, -13.0013, -2.7873], [4.3401, -4.3396, -6.8652], [4.3391, -4.3398, -4.3266], [-4.3333, -15.1664, -2.798], [-4.334, -15.1663, -8.394], [6.4936, -6.493, -12.4611], [6.4927, -6.4931, -9.9225], [-2.168, -17.3057, -8.383], [6.4718, -13.001, -13.9783], [-4.3391, -4.3394, -6.865], [-4.3399, -4.3395, -4.3263], [-2.1679, -4.3607, -8.3824], [8.4469, -10.8327, -8.5084], [-2.1624, -2.1626, -1.3003], [-2.1644, -2.1642, -9.8895], [0.0003, -2.3858, -2.9127], [-0.0002, -2.3868, -8.2788], [0.0007, -4.4791, -6.8454], [-0.0005, -4.4786, -4.3457], [2.1688, -4.3599, -8.3828], [-8.446, -10.8326, 2.6825], [2.1638, -2.1632, -1.3014], [2.1629, -2.1635, -9.8907], [-6.4725, -13.0011, 2.7867], [-0.0002, -19.2795, -8.2793], [0.0001, 0.0, -6.8858], [0.0001, 0.0003, -4.3064], [-8.4468, -10.8328, -2.6836], [-2.1963, -15.1264, -5.5962], [-0.0001, -17.3489, -0.0003], [2.1962, -15.1265, -5.5962], [4.2937, -13.029, -11.1912], [-6.516, -10.8326, -5.5963], [-4.2937, -13.0292, -0.0003], [-2.1716, -10.8327, -5.5959], [0.0, -13.0043, 0.0], [2.1715, -10.8328, -5.5959], [4.2937, -8.6365, -11.1914], [6.5159, -10.8329, -5.5955], [8.6406, -8.6406, -11.1916], [-8.6405, -8.6406, -0.0001], [-6.5078, -6.5077, -5.5958], [-4.2937, -8.6365, -0.0005], [-2.1962, -6.539, -5.5955], [0.0, -8.6613, 0.0001], [2.1962, -6.5392, -5.5956], [4.3248, -4.3248, -11.1919], [6.5079, -6.5079, -5.5957], [-4.3248, -4.3248, -0.0001], [-2.1919, -2.192, -5.5959], [0.0, -4.3167, 0.0001], [2.1922, -2.1921, -5.5963], [0.0014, 0.0012, -1.3339], [-0.0014, -0.0011, 1.3335]]}}}, {"form": 2, "energy, eV": {"r²SCAN": 0.59, "PBEsol": 0.57, "RPBE": 0.36}, "in r²SCAN": {"parts": [{"part": "Ca on Al's site", "site's multiplicity and symmetry": "4, -4m2"}, {"part": "Al interstitial", "neighbours": {"Al": "1 at 2.48, 1 at 2.60, 2 at 2.64, 2 at 2.68", "Ca": "1 at 2.75, 1 at 2.89"}}], "the parts' distances from each other, from an antisite's lattice site": [2.88], "other atoms far off any site, with that distance": [["Ca", 0.89]]}}, {"form": 3, "energy, eV": {"r²SCAN": 0.87, "PBEsol": 0.8, "RPBE": 0.61}, "in r²SCAN": {"parts": [{"part": "Ca on Al's site", "site's multiplicity and symmetry": "4, 4mm"}, {"part": "Al interstitial", "neighbours": {"Al": "3 at 2.60, 1 at 2.71, 1 at 2.79, 1 at 2.82, 1 at 2.92, 1 at 2.99", "Ca": "1 at 2.83, 1 at 2.89"}}], "the parts' distances from each other, from an antisite's lattice site": [3.34], "other atoms far off any site, with that distance": [["Ca", 0.99], ["Al", 0.95], ["Ca", 0.72]]}}, {"form": 4, "energy, eV": {"r²SCAN": 0.96, "PBEsol": 0.87, "RPBE": 0.68}, "in r²SCAN": {"parts": [{"part": "Ca on Al's site", "site's multiplicity and symmetry": "4, 4mm"}, {"part": "Al interstitial", "neighbours": {"Al": "2 at 2.58, 1 at 2.62, 1 at 2.73, 2 at 2.84, 2 at 2.90", "Ca": "1 at 2.84, 1 at 2.89"}}], "the parts' distances from each other, from an antisite's lattice site": [3.33], "other atoms far off any site, with that distance": [["Ca", 1.04]]}}, {"form": 5, "energy, eV": {"r²SCAN": 1.32, "PBEsol": 1.0, "RPBE": 0.98}, "in r²SCAN": {"parts": [{"part": "Ca interstitial", "neighbours": {"Al": "2 at 2.79, 1 at 2.94, 1 at 3.11, 1 at 3.30, 2 at 3.34, 2 at 3.38", "Ca": "1 at 2.94"}}], "dumbbell": "Ca and Al share Al's site, 2.94 Å apart.", "other atoms far off any site, with that distance": [["Al", 1.47], ["Ca", 0.81], ["Al", 0.79], ["Ca", 0.79], ["Al", 0.79]]}}], "hops, with energies likewise": [{"hop": 1, "from form": 4, "to form": 3, "moves": ["Ca goes 0.6 Å", "Al goes 0.59 Å, from Al's site to off the sites"], "saddle, eV": {"r²SCAN": 0.96, "PBEsol": 0.87, "RPBE": 0.68}, "note": "Its highest point is an end."}, {"hop": 2, "from form": 2, "to form": 2, "moves": ["Al goes 2.31 Å, from off the sites to Al's site", "Al goes 2.31 Å, from Al's site to off the sites"], "saddle, eV": {"r²SCAN": 1.06, "PBEsol": 1.03, "RPBE": 0.78}}, {"hop": 3, "from form": 3, "to form": 3, "moves": ["Al goes 2.46 Å, from Al's site to off the sites", "Al goes 2.46 Å, from off the sites to Al's site", "Ca goes 1.37 Å along about ⟨010⟩"], "saddle, eV": {"r²SCAN": 1.19, "PBEsol": 1.26, "RPBE": 0.92}, "r²SCAN Vineyard prefactor from form 1, THz": 2.5}, {"hop": 4, "from form": 5, "to form": 1, "moves": ["Ca goes 1.62 Å along about ⟨110⟩", "Al goes 1.48 Å along about ⟨110⟩, from off the sites to Al's site"], "saddle, eV": {"r²SCAN": 1.35, "PBEsol": 1.12, "RPBE": 1.08}, "r²SCAN Vineyard prefactor from form 1, THz": 15.0}, {"hop": 5, "from form": 4, "to form": 5, "moves": ["Ca goes 1.95 Å, from Al's site to off the sites", "Al goes 1.93 Å"], "saddle, eV": {"r²SCAN": 1.35, "PBEsol": 1.06, "RPBE": 0.99}, "r²SCAN Vineyard prefactor from form 1, THz": 26.0}, {"hop": 6, "from form": 5, "to form": 2, "moves": ["Al goes 2.28 Å, from Al's site to off the sites", "Ca goes 1.98 Å along about ⟨2-21⟩, from off the sites to Al's site", "Al goes 1.31 Å, from off the sites to Al's site"], "saddle, eV": {"r²SCAN": 1.4, "PBEsol": 1.16, "RPBE": 1.05}, "r²SCAN Vineyard prefactor from form 1, THz": 7.9}, {"hop": 7, "from form": 2, "to form": 1, "moves": ["Al goes 2.85 Å, from off the sites to Al's site", "Ca goes 2.58 Å, from Al's site to off the sites", "Ca goes 1.23 Å along about ⟨001⟩, from Ca's site to off the sites"], "saddle, eV": {"r²SCAN": 1.44, "PBEsol": 1.26, "RPBE": 1.16}, "r²SCAN Vineyard prefactor from form 1, THz": 7.0}], "directions": {"in the basal plane": {"the hops in one period of r²SCAN's route, each in some orientation and sense": [5, 4, 4, 5, 1, 3, 1], "limiting hop": {"r²SCAN": 5, "PBEsol": 6, "RPBE": 6}, "migration barrier, eV": {"r²SCAN": 1.35, "PBEsol": 1.16, "RPBE": 1.05, "spread": "0.31 eV, or 26% of their mean size"}, "activation energy, with its formation, eV": {"r²SCAN": 5.23, "PBEsol": 4.8, "RPBE": 4.73, "spread": "0.50 eV, or 10% of their mean size"}, "r²SCAN migration volume": 5.8, "rates": {"r²SCAN unstable mode, i THz": 1.8, "r²SCAN Vineyard prefactor from form 1, in the fixed cell, THz": 26.0, "prefactor with thermal expansion, as used, THz": 88.0, "prefactor in a method with another limiting hop or lowest form, from r²SCAN's vibrations of those, with thermal expansion, as used, THz": {"PBEsol": 50.0, "RPBE": 50.0}, "log10 of the passages over one such saddle each way, per second, over the number of defects in the lowest form": {"100 °C": {"r²SCAN": -4.3, "PBEsol": -1.9, "RPBE": -0.4, "spread": 3.9}, "300 °C": {"r²SCAN": 2.1, "PBEsol": 3.5, "RPBE": 4.5, "spread": 2.4}, "400 °C": {"r²SCAN": 3.8, "PBEsol": 5.0, "RPBE": 5.9, "spread": 2.1}}}, "log10 of the defect's own diffusion coefficient at 300 °C, in cm²/s": {"r²SCAN": -12.7, "PBEsol": -10.8, "RPBE": -9.8}, "limiting saddle, in r²SCAN": {"moving atoms": [{"element": "Ca", "off the straight line": 0.08, "neighbours": {"Al": "2 at 2.81, 1 at 2.95, 1 at 2.98, 2 at 3.25, 1 at 3.42, 2 at 3.52", "Ca": "1 at 3.10"}}, {"element": "Al", "off the straight line": 0.2, "neighbours": {"Al": "2 at 2.54, 1 at 2.83, 2 at 2.99, 1 at 3.14, 2 at 3.23", "Ca": "1 at 2.74, 1 at 2.98"}}], "structure": {"elements, in order": "Al100Ca26", "positions": [[-1.6456, -13.0708, -3.081], [-2.3557, -14.9769, -10.061], [0.4498, -14.8812, -3.332], [-0.1431, -15.1205, -8.4693], [0.002, -17.3344, -6.9577], [-0.0791, -17.2535, -4.3612], [2.2801, -17.3854, -8.3577], [2.3331, -13.0124, -2.8272], [2.0208, -15.2119, -1.2558], [2.1328, -15.1917, -9.888], [4.2812, -15.1197, -2.7704], [4.3391, -10.8165, -8.4659], [4.4006, -12.9648, -6.9253], [4.4164, -12.9881, -4.3871], [6.5495, -13.0397, -8.4271], [-6.4299, -8.6741, -2.709], [-6.5535, -10.779, -1.1227], [-6.6417, -10.6909, 1.4487], [-4.4325, -10.9328, -2.72], [-4.3658, -10.7038, -8.2641], [-4.3577, -12.9747, -6.8057], [-4.1594, -13.1731, -4.2184], [-2.1785, -12.9613, -8.3307], [-2.1342, -8.757, -2.6979], [-2.302, -11.0959, -1.2553], [-2.2202, -10.7908, -9.8906], [-0.0752, -10.7894, -2.752], [-0.0126, -10.7489, -8.4579], [0.0819, -12.938, -7.0073], [0.3775, -12.67, -4.5624], [2.2491, -12.9778, -8.4803], [2.167, -8.676, -2.8383], [2.1272, -10.8708, -1.325], [2.1582, -10.8239, -9.9763], [4.3168, -10.8388, -2.87], [4.2895, -6.4244, -8.3477], [4.3711, -8.6269, -6.9208], [4.3241, -8.658, -4.3804], [6.5127, -8.8328, -8.4232], [6.4779, -8.7486, -14.0761], [6.4651, -10.9002, -12.5211], [6.4883, -10.9162, -9.983], [8.6644, -10.8647, -14.0053], [-2.4515, -17.7821, -3.3317], [8.7122, -8.5205, -6.8517], [8.6918, -8.6326, -15.4839], [0.0257, -19.4296, -2.7833], [2.097, -17.3581, -2.7834], [-8.6511, -8.6813, 4.4018], [-8.5581, -8.7745, -4.2416], [-6.4837, -8.5439, 2.9125], [4.3649, -15.1641, -8.4094], [-6.4399, -6.4795, -1.2322], [-6.5421, -6.4404, 1.3066], [-4.3101, -6.5297, -2.7814], [-4.3494, -6.5021, -8.3834], [-4.2945, -8.6025, -6.7719], [-4.2783, -8.7331, -4.2424], [-2.16, -8.6309, -8.3563], [-2.1731, -4.3464, -2.7755], [-2.1624, -6.5263, -1.2518], [-2.1754, -6.4868, -9.9038], [-0.0175, -6.5, -2.7968], [0.0002, -6.4821, -8.3927], [0.0262, -8.6381, -6.8665], [-0.0034, -8.6643, -4.3227], [2.1764, -8.6668, -8.4342], [2.1311, -4.3396, -2.7603], [2.1384, -6.5258, -1.2706], [2.1645, -6.4964, -9.9185], [4.2493, -6.4872, -2.862], [-6.3997, -12.9001, -2.7201], [4.596, -4.1977, -6.8512], [4.2909, -4.2796, -4.2947], [-4.2617, -15.6866, -3.0807], [-4.3712, -15.1539, -8.3307], [6.4384, -6.5815, -12.603], [6.1702, -6.877, -10.1581], [-2.212, -17.1894, -8.4692], [6.5399, -13.0491, -14.023], [-4.3447, -4.3519, -6.8714], [-4.3218, -4.3812, -4.3343], [-2.1533, -4.3267, -8.3714], [8.6199, -10.7809, -8.3663], [-2.1478, -2.155, -1.2755], [-2.1186, -2.178, -9.9301], [0.0024, -2.1504, -2.7875], [0.0299, -2.1894, -8.3772], [0.0266, -4.3372, -6.8476], [-0.013, -4.3244, -4.3079], [2.2572, -4.3656, -8.2938], [-8.7887, -10.8486, 2.9125], [2.1028, -2.2051, -1.176], [2.2332, -2.2214, -9.8383], [-6.6286, -12.9667, 2.9277], [0.0528, -19.6125, -8.3577], [-0.0202, -0.0596, -6.828], [-0.0594, 0.0424, -4.2892], [-8.6584, -10.9026, -2.709], [-3.5279, -13.8041, -1.5367], [-2.1341, -15.1984, -5.7023], [0.2284, -17.561, 0.5261], [2.2576, -15.1245, -5.8483], [4.3, -13.0495, -11.2184], [-6.4507, -10.8818, -5.5092], [-4.6215, -12.7111, 0.7222], [-2.1418, -10.8554, -5.5911], [-0.0067, -12.9473, 0.0794], [2.3062, -10.7109, -5.7901], [4.2112, -8.8059, -11.3859], [6.5498, -10.7997, -5.6224], [8.6247, -8.7572, -11.444], [-8.7182, -8.6143, 0.047], [-6.5053, -6.4984, -5.5658], [-4.3462, -8.6511, 0.0581], [-2.1426, -6.4954, -5.5636], [-0.0358, -8.6953, -0.0119], [2.1955, -6.4639, -5.6077], [4.3557, -4.3578, -11.1868], [6.4475, -6.4931, -5.5164], [-4.2993, -4.3281, 0.0], [-2.1716, -2.2004, -5.5959], [-0.0043, -4.3571, 0.0323], [2.1513, -2.1535, -5.5377], [-0.0013, 0.0055, 0.0301], [-1.4208, -15.9115, -1.5119]]}}}, "along c": {"the hops in one period of r²SCAN's route, each in some orientation and sense": [6, 2, 6, 4, 4], "limiting hop": {"r²SCAN": 6, "PBEsol": 6, "RPBE": 4}, "migration barrier, eV": {"r²SCAN": 1.4, "PBEsol": 1.16, "RPBE": 1.08, "spread": "0.31 eV, or 26% of their mean size"}, "activation energy, with its formation, eV": {"r²SCAN": 5.28, "PBEsol": 4.8, "RPBE": 4.77, "spread": "0.51 eV, or 10% of their mean size"}, "r²SCAN migration volume": 8.7, "rates": {"r²SCAN unstable mode, i THz": 1.5, "r²SCAN Vineyard prefactor from form 1, in the fixed cell, THz": 7.9, "prefactor with thermal expansion, as used, THz": 50.0, "prefactor in a method with another limiting hop or lowest form, from r²SCAN's vibrations of those, with thermal expansion, as used, THz": {"RPBE": 37.0}, "log10 of the passages over one such saddle each way, per second, over the number of defects in the lowest form": {"100 °C": {"r²SCAN": -5.2, "PBEsol": -1.9, "RPBE": -1.0, "spread": 4.2}, "300 °C": {"r²SCAN": 1.4, "PBEsol": 3.5, "RPBE": 4.0, "spread": 2.6}, "400 °C": {"r²SCAN": 3.2, "PBEsol": 5.0, "RPBE": 5.5, "spread": 2.3}}}, "log10 of the defect's own diffusion coefficient at 300 °C, in cm²/s": {"r²SCAN": -12.5, "PBEsol": -10.6, "RPBE": -10.0}, "limiting saddle, in r²SCAN": {"moving atoms": [{"element": "Al", "off the straight line": 0.18, "neighbours": {"Al": "1 at 2.52, 1 at 2.58, 1 at 2.61, 1 at 2.64, 1 at 2.70", "Ca": "1 at 2.80, 1 at 2.93"}}, {"element": "Ca", "off the straight line": 0.15, "neighbours": {"Al": "1 at 2.80, 2 at 2.82, 1 at 3.14, 1 at 3.26, 1 at 3.32, 1 at 3.41, 1 at 3.45, 1 at 3.49", "Ca": "1 at 3.10"}}, {"element": "Al", "off the straight line": 0.37, "neighbours": {"Al": "1 at 2.50, 1 at 2.61, 1 at 2.63, 1 at 2.75", "Ca": "1 at 2.76, 1 at 2.83"}}], "structure": {"elements, in order": "Al100Ca26", "positions": [[-2.2156, -12.8848, -2.7766], [-2.0734, -15.1334, -10.0818], [-0.1493, -15.6933, -3.1793], [-0.0063, -15.1528, -8.3556], [0.0697, -17.4025, -6.9825], [0.3345, -17.7733, -4.5432], [2.2215, -17.3253, -8.4822], [2.1619, -12.8611, -2.7664], [1.7913, -14.9648, -1.2868], [2.1363, -15.1126, -9.9275], [4.1745, -15.1745, -2.7213], [4.4259, -10.8075, -8.3097], [4.3396, -13.0058, -6.8259], [4.3086, -13.0604, -4.2971], [6.4709, -13.0146, -8.3872], [-6.4873, -8.6586, -2.8122], [-6.4491, -10.8639, -1.3145], [-6.4645, -10.8393, 1.2244], [-4.2611, -10.7912, -2.7712], [-4.3387, -10.7699, -8.3923], [-4.3392, -12.9449, -6.8909], [-4.3242, -12.91, -4.3548], [-2.1736, -13.0105, -8.4015], [-2.2171, -8.5958, -2.7502], [-2.1219, -10.7417, -1.2008], [-2.1477, -10.7494, -9.839], [0.0027, -10.943, -2.7443], [0.0351, -10.6886, -8.2823], [-0.0184, -12.9612, -6.8421], [-0.0293, -13.1982, -4.2559], [2.2181, -12.9712, -8.3209], [2.0846, -8.6471, -2.7371], [2.1641, -10.7472, -1.1687], [2.2851, -10.692, -9.7842], [4.2931, -10.9202, -2.7395], [4.3601, -6.5497, -8.3984], [4.3252, -8.6518, -6.7882], [4.2254, -8.7919, -4.2524], [6.4556, -8.6632, -8.4107], [6.4495, -8.8286, -13.9691], [6.4757, -10.9226, -12.439], [6.5361, -10.8517, -9.9078], [8.6496, -10.9028, -14.0034], [-1.9098, -17.8431, -3.3841], [8.5766, -8.5048, -6.8559], [8.6482, -8.6876, -15.4872], [-0.0166, -19.6967, -2.7896], [2.1773, -17.2401, -2.7266], [-8.6783, -8.644, 4.2881], [-8.6295, -8.6992, -4.367], [-6.513, -8.6814, 2.7626], [4.3097, -15.158, -8.3875], [-6.5125, -6.4922, -1.2701], [-6.5378, -6.4908, 1.2819], [-4.3521, -6.4962, -2.7897], [-4.3576, -6.4693, -8.4047], [-4.3817, -8.6156, -6.8598], [-4.3458, -8.6535, -4.329], [-2.186, -8.5985, -8.3282], [-2.1889, -4.2965, -2.8066], [-2.1995, -6.4263, -1.2459], [-2.1747, -6.4703, -9.9009], [-0.0705, -6.5323, -2.8018], [0.0089, -6.489, -8.3922], [-0.0341, -8.5841, -6.7819], [-0.0519, -8.746, -4.2583], [2.1513, -8.5578, -8.2915], [2.0829, -4.3113, -2.8232], [2.0517, -6.4662, -1.2498], [2.1914, -6.4597, -9.9074], [4.1506, -6.5806, -2.7787], [-6.583, -12.9858, -2.8494], [4.4429, -4.3652, -6.811], [4.3436, -4.3487, -4.2504], [-5.1693, -15.1244, -3.4869], [-4.2118, -15.0753, -8.4401], [6.4603, -6.5172, -12.6121], [6.5566, -6.5505, -10.0326], [-2.0981, -17.2668, -8.437], [6.4865, -13.0269, -14.0091], [-4.4296, -4.3254, -6.8661], [-4.3623, -4.3439, -4.3245], [-2.2195, -4.3219, -8.3677], [8.6902, -10.7523, -8.3864], [-2.194, -2.1185, -1.2919], [-2.1888, -2.1951, -9.9477], [-0.0534, -2.2303, -2.8351], [-0.0078, -2.189, -8.449], [0.0021, -4.3268, -6.906], [-0.0368, -4.3943, -4.3643], [2.2719, -4.3058, -8.398], [-8.6499, -10.7976, 2.7227], [2.1123, -2.0969, -1.3407], [2.1339, -2.1687, -9.9899], [-6.5072, -12.9523, 2.7616], [0.0333, -19.5669, -8.4784], [0.0196, -0.0557, -6.9219], [0.0111, -0.103, -4.3788], [-8.6463, -10.8688, -2.848], [-0.9039, -14.4516, -1.1455], [-2.2019, -15.2288, -5.6497], [0.0198, -17.3886, 0.0271], [2.1372, -15.1921, -5.6219], [4.2883, -12.9938, -11.1437], [-6.5141, -10.8075, -5.6527], [-4.2863, -12.9154, 0.0582], [-2.1682, -10.8268, -5.5876], [0.2121, -12.5983, 0.5627], [2.1137, -10.8703, -5.5537], [4.349, -8.6479, -11.2048], [6.4898, -10.8371, -5.5849], [8.6799, -8.8025, -11.4817], [-8.532, -8.828, -0.1883], [-6.5755, -6.4522, -5.6136], [-4.339, -8.6294, 0.0129], [-2.2135, -6.4832, -5.5861], [-0.0101, -8.6054, 0.0643], [2.1634, -6.4926, -5.578], [4.1904, -4.2916, -11.6161], [6.3004, -6.7072, -4.9472], [-4.3582, -4.332, 0.0169], [-2.1822, -2.2099, -5.6073], [-0.0225, -4.3026, 0.0099], [2.1964, -2.2109, -5.6277], [-0.0391, 0.022, -0.0235], [-3.2035, -16.0017, -1.6904]]}}}}, "for reference, copper's vacancy, calculated alike": {"migration barrier, eV": {"r²SCAN": 0.81, "PBEsol": 0.82, "RPBE": 0.69}, "activation energy, with its formation, eV": {"r²SCAN": 1.96, "PBEsol": 2.07, "RPBE": 1.68}}, "doubts": ["Some of these results are doubtful; see the notes after them."], "notes_on_the_results": {"doubts": ["The potential's search left paths untried or unsettled that might be lower."]}, "run_times": ["r²SCAN relaxation of the crystal, and its stresses in each functional, in our DFT code (5 atoms): 65 s on 16 vCPUs (AMD EPYC).", "r²SCAN relaxation in our DFT code, 2 runs (125 to 126 atoms): 7 s each on one H200.", "r²SCAN single point, with a search for lower electronic states, in our DFT code, 2 runs (125 to 126 atoms): 16 to 20 s each on one H200.", "PBEsol single point, with a search for lower electronic states, in our DFT code, 2 runs (125 to 126 atoms): 11 s each on one H200.", "RPBE single point, with a search for lower electronic states, in our DFT code, 2 runs (125 to 126 atoms): 11 s each on one H200.", "r²SCAN vibrations in our DFT code, 2 runs (125 atoms): 11 to 12 s each on one H200.", "search for forms and paths on a learned potential (126 atoms): 5,746 s on 16 vCPUs (AMD EPYC).", "r²SCAN single points on proposed structures in our DFT code, 7 runs (126 atoms): 10 to 21 s each on one H100.", "r²SCAN relaxation in our DFT code, 6 runs (126 atoms): 9 to 17 s each on one H100.", "r²SCAN climbing-image elastic band in our DFT code, 10 runs (126 atoms): 18 to 39 s each on one H100.", "r²SCAN single point, with a search for lower electronic states, in our DFT code, 10 runs (126 atoms): 16 to 21 s each on one H100.", "PBEsol single point, with a search for lower electronic states, in our DFT code, 10 runs (126 atoms): 14 to 20 s each on one H100.", "RPBE single point, with a search for lower electronic states, in our DFT code, 10 runs (126 atoms): 14 to 38 s each on one H100.", "r²SCAN vibrations, for some of the atoms, in our DFT code, 23 runs (126 atoms): 47 to 109 s each on one H100."]}